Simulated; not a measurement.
{"subject": "Diffusion of O along the Σ3 (111)[1-10] symmetric tilt boundary of Ta (bcc)", "series": ["Solutes and the host's own atoms diffusing along the Σ3 (111)[1-10] symmetric tilt boundary of Ta (bcc), in which the moving element changes", "Diffusion of O along grain boundaries of Ta (bcc), in which the boundary changes", "Diffusion of O along the Σ3 (111)[1-10] symmetric tilt boundary of metals, in which the host changes"], "method": "Plane-wave PAW r²SCAN, at a cutoff of 540 eV, with no spin–orbit coupling, zero-point energy, tunnelling or entropy. The periodic cell has 118 sites and one defect, 9.3 Å from its images. Its size is fixed, as are the atoms at its second boundary, 14.3 Å away. The perfect crystal's cell has 128 sites, and meshes that are about as dense. A learned potential proposed the defect's forms and the hops between them, some of several atoms at once, within about 4.5 Å of the boundary. An optimiser of ours then relaxed on r²SCAN's forces the forms that might be lowest, and the forms and saddles of the lowest routes, aiming at 0.03 eV/Å, on 6 k-points and with a Gaussian smearing of 0.25 eV. Those runs had no spin. Hops in which atoms pass from site to site in a ring round the cell were left out. Each relaxed hop was traced from end to end, in steps that move no atom by more than about 1 Å, so a short one may have no points but its ends and its top. No frequencies were calculated. Each energy is a single point on 30 k-points, with a search for lower electronic states, extrapolated from a smearing of 0.15 eV. There the program solves a few k-points and interpolates to the rest, and the search's trials take a coarser mesh. The other methods are such single points on r²SCAN's deciding structures, on 30 k-points, scaled to their own volume of Ta: PBEsol (510 eV, lengths × 0.9924) and RPBE (510 eV, lengths × 1.0104). Lengths, charges and moments are r²SCAN's. A route is a chain of hops that carries O on without end, at least partly along the named direction, and its migration barrier is its highest point over that defect's lowest form. Each activation energy counts from the lowest state in its own cell, so where the boundary binds the mover it can have a higher one than the crystal and still carry more. An activation energy adds the cost of forming that defect from the lowest state of O in the same cell, with the host's atoms taken from or given to the perfect crystal. O was made to travel only as an interstitial.", "known_errors": "In random cases without a gap, a second search, twice as hard and on another potential, changed the easiest direction's value by 0.03 eV on average (2% of the mean value), and by over 0.1 eV in 4 of 32, and the other direction's by 0.02 eV on average (1% of the mean value), and by over 0.1 eV in 3 of 32. In tests, mostly of metals' grain boundaries, a new search in a cell of about twice the area changed the easiest direction's value by 0.15 eV on average (8% of the mean value), and by over 0.1 eV in 7 of 12, and the other direction's by 0.13 eV on average (6% of the mean value), and by over 0.1 eV in 3 of 11. One ordered boundary or interface at 0 K isn't a real one, which is more disordered and has many routes.", "lab_check": "This sort missed its lab check, of activation energies in metals. Differences between guests in one metal were off by 0.41 eV, or 148% of their measured size. Differences between metals' self-diffusion were off by 0.50 eV, or 54% of their measured size. Most guests' measurements are of the triple product, which includes segregation, and were compared with the route's top over the guest in the perfect crystal. The median of three of our higher-energy boundaries stood for a polycrystal. Each was taken in its easiest direction, though a real polycrystal needs the harder ones too.", "clean_boundary": {"method": "r²SCAN", "crystal": "bcc", "sigma": 3, "disorientation_deg": 60.0, "energy_J_m2": 1.348, "excess_volume_A": 0.2, "work_of_separation_J_m2": 4.56, "roomiest_hole_radius_A": 2.12, "roomiest_hole_radius_in_the_bulk_A": 1.85, "repeat_in_coincidence_cells": 4, "found_by": "A search of 24,973 trials on interatomic potentials, ranked by the learned PET-MAD, varied the grains' slide, the boundary's number of atoms and its repeat, at the crystal's composition. r²SCAN relaxed the lowest candidates, and this is the lowest of those that ended soundly, or the simplest that ties with it."}, "in_the_perfect_crystal": [{"defect": "O on a site", "searched": {"PET-MAD": {"starts": 5, "forms": 1}, "r²SCAN": {"forms": 1}}, "forms": [{"form": "A", "O": {"neighbours_A": {"Ta": [2.11, 2.17, 2.17, 2.17, 2.17]}, "next_atom_beyond_those_A": 3.71, "Voronoi_volume_A3": 13.7, "from_the_nearest_Ta_site_A": 1.55, "Bader_charge_e": -1.38}, "over_the_lowest_form_eV": {"r²SCAN": 0.0}}], "lowest_form_over_the_lowest_state_of_O_here_eV": {"r²SCAN": 2.17, "PBEsol": 2.11, "RPBE": 1.92}}, {"defect": "O as an interstitial", "searched": {"PET-MAD": {"starts": 18, "forms": 1, "paths": 9}, "r²SCAN": {"forms": 1, "paths": 1}}, "forms": [{"form": "A", "O": {"neighbours_A": {"Ta": [2.02, 2.03, 2.27, 2.27, 2.27, 2.28]}, "next_atom_beyond_those_A": 3.7, "Voronoi_volume_A3": 10.5, "Bader_charge_e": -1.43}, "over_the_lowest_form_eV": {"r²SCAN": 0.0}}], "lowest_form_over_the_lowest_state_of_O_here_eV": {"r²SCAN": 0.0, "PBEsol": 0.0, "RPBE": 0.0}, "main_hops": [{"hop": 1, "between_forms": ["A", "A"], "atoms_that_move_A": [["O", 1.65]], "O_at_the_top": {"neighbours_A": {"Ta": [2.03, 2.03, 2.03, 2.03]}, "next_atom_beyond_those_A": 3.07, "Voronoi_volume_A3": 11.5, "Bader_charge_e": -1.38}, "top_over_its_two_ends_eV": {"r²SCAN": [1.07, 1.07]}, "top_over_the_lowest_form_eV": {"r²SCAN": 1.07}}], "lowest_route_in_any_direction": {"hops_in_a_repeat": 2, "repeat_A": 3.3, "highest_hop": 1, "migration_barrier_eV": {"r²SCAN": 1.07, "PBEsol": 1.04, "RPBE": 0.89}}}], "at_the_boundary": [{"defect": "O on a site", "searched": {"PET-MAD": {"starts": 27, "forms": 10}, "r²SCAN": {"forms": 1}}, "forms": [{"form": "A", "O": {"height_A": 3.31, "neighbours_A": {"Ta": [2.11, 2.11, 2.12, 2.15, 2.24]}, "next_atom_beyond_those_A": 3.1, "Voronoi_volume_A3": 12.3, "from_the_nearest_Ta_site_A": 1.46}, "over_the_lowest_form_eV": {"r²SCAN": 0.0}}], "lowest_form_over_the_lowest_state_of_O_here_eV": {"r²SCAN": 0.58, "PBEsol": 0.55, "RPBE": 0.46}}, {"defect": "O as an interstitial", "searched": {"PET-MAD": {"starts": 81, "forms": 18, "paths": 188}, "r²SCAN": {"forms": 4, "paths": 5, "further_tops_looked_at": 5}}, "forms": [{"form": "A", "O": {"height_A": 4.16, "neighbours_A": {"Ta": [2.12, 2.14, 2.23, 2.23, 2.26, 2.26]}, "next_atom_beyond_those_A": 3.64, "Voronoi_volume_A3": 10.9}, "over_the_lowest_form_eV": {"r²SCAN": 0.0}}, {"form": "B", "O": {"height_A": 1.38, "neighbours_A": {"Ta": [2.1, 2.11, 2.24, 2.25, 2.26, 2.45]}, "next_atom_beyond_those_A": 3.6, "Voronoi_volume_A3": 11.6}, "over_the_lowest_form_eV": {"r²SCAN": 0.45}}, {"form": "C", "O": {"height_A": 3.26, "neighbours_A": {"Ta": [2.03, 2.04, 2.24, 2.26, 2.27, 2.4]}, "next_atom_beyond_those_A": 3.58, "Voronoi_volume_A3": 10.8}, "over_the_lowest_form_eV": {"r²SCAN": 1.05}}, {"form": "D", "O": {"height_A": 2.64, "neighbours_A": {"Ta": [1.99, 1.99, 2.11, 2.18, 2.26]}, "next_atom_beyond_those_A": 3.24, "Voronoi_volume_A3": 11.4}, "over_the_lowest_form_eV": {"r²SCAN": 1.32}}], "lowest_form_over_the_lowest_state_of_O_here_eV": {"r²SCAN": 0.0, "PBEsol": 0.0, "RPBE": 0.0}, "main_hops": [{"hop": 1, "between_forms": ["A", "A"], "atoms_that_move_A": [["O", 2.17]], "O_at_the_top": {"height_A": 4.4, "neighbours_A": {"Ta": [1.99, 2.06, 2.08]}, "next_atom_beyond_those_A": 2.63, "Voronoi_volume_A3": 12.9}, "top_over_its_two_ends_eV": {"r²SCAN": [1.43, 1.43]}, "top_over_the_lowest_form_eV": {"r²SCAN": 1.43}}, {"hop": 2, "between_forms": ["A", "C"], "atoms_that_move_A": [["O", 1.68]], "O_at_the_top": {"height_A": 3.52, "neighbours_A": {"Ta": [2.03, 2.04, 2.11, 2.18]}, "next_atom_beyond_those_A": 2.68, "Voronoi_volume_A3": 12.1}, "top_over_its_two_ends_eV": {"r²SCAN": [1.58, 0.54]}, "top_over_the_lowest_form_eV": {"r²SCAN": 1.58}}, {"hop": 3, "between_forms": ["C", "D"], "atoms_that_move_A": [["O", 1.44]], "O_at_the_top": {"height_A": 2.89, "neighbours_A": {"Ta": [2.0, 2.01, 2.01, 2.02]}, "next_atom_beyond_those_A": 3.02, "Voronoi_volume_A3": 11.7}, "top_over_its_two_ends_eV": {"r²SCAN": [0.75, 0.48]}, "top_over_the_lowest_form_eV": {"r²SCAN": 1.8}}, {"hop": 4, "between_forms": ["D", "B"], "atoms_that_move_A": [["O", 1.8]], "O_at_the_top": {"height_A": 1.91, "neighbours_A": {"Ta": [2.01, 2.01, 2.15, 2.16]}, "next_atom_beyond_those_A": 2.61, "Voronoi_volume_A3": 11.9}, "top_over_its_two_ends_eV": {"r²SCAN": [0.65, 1.51]}, "top_over_the_lowest_form_eV": {"r²SCAN": 1.96}}], "lowest_route_along_[1-10]": {"hops_in_a_repeat": 8, "repeat_A": {"[1-10]": 4.67, "[11-2]": 8.09}, "highest_hop": 4, "migration_barrier_eV": {"r²SCAN": 1.96, "PBEsol": 1.81, "RPBE": 1.69}}, "lowest_route_along_[11-2]": {"hops_in_a_repeat": 8, "repeat_A": {"[1-10]": 4.67, "[11-2]": 8.09}, "highest_hop": 4, "migration_barrier_eV": {"r²SCAN": 1.96, "PBEsol": 1.81, "RPBE": 1.69}}}], "result": {"in the perfect crystal": {"carried_in_r²SCAN_by": "O as an interstitial", "activation_energy_eV": {"r²SCAN": 1.07, "PBEsol": 1.04, "RPBE": 0.89}}, "along [1-10]": {"carried_in_r²SCAN_by": "O as an interstitial", "activation_energy_eV": {"r²SCAN": 1.96, "PBEsol": 1.81, "RPBE": 1.69}}, "along [11-2]": {"carried_in_r²SCAN_by": "O as an interstitial", "activation_energy_eV": {"r²SCAN": 1.96, "PBEsol": 1.81, "RPBE": 1.69}}, "segregation_energy_eV_negative_if_bound": {"r²SCAN": -0.59, "PBEsol": -0.62, "RPBE": -0.56}, "easiest_top_over_the_lowest_state_in_the_perfect_crystal_eV": {"r²SCAN": 1.37, "PBEsol": 1.19, "RPBE": 1.13}, "easiest_direction_less_the_perfect_crystal_eV": {"r²SCAN": 0.89, "PBEsol": 0.78, "RPBE": 0.8}, "agreement": "The methods agree on the sign. In r²SCAN, PBEsol and RPBE the activation energy is higher along the boundary. They span 0.11 eV, or 12% of the largest.", "with_the_segregation_energy_counted": {"about": "That difference plus the segregation energy is the change in the activation energy of the flux of O, while it's dilute and in equilibrium with the perfect crystal. A strongly bound one soon fills its sites, and then gains less.", "easiest_direction_less_the_perfect_crystal_eV": {"r²SCAN": 0.3, "PBEsol": 0.16, "RPBE": 0.24}, "agreement": "The methods agree on the sign. In r²SCAN, PBEsol and RPBE that flux has a higher activation energy along the boundary. They span 0.14 eV, or 47% of the largest."}, "log10_rates": {"about": "The common logarithm of (kT/h) exp(−E/kT), per second, with that activation energy as E. The prefactor is assumed, and entropies and correlation are left out, so it may be off by a few powers of ten.", "at_100_C": {"easiest direction": {"r²SCAN": -13.6, "PBEsol": -11.6, "RPBE": -9.9, "spread": 3.7}, "perfect crystal": {"r²SCAN": -1.6, "PBEsol": -1.2, "RPBE": 0.9, "spread": 2.5}}, "at_400_C": {"easiest direction": {"r²SCAN": -1.5, "PBEsol": -0.4, "RPBE": 0.5, "spread": 2.0}, "perfect crystal": {"r²SCAN": 5.1, "PBEsol": 5.4, "RPBE": 6.5, "spread": 1.4}}}}, "structures": {"of": "O as an interstitial, at the boundary, relaxed in r²SCAN", "cell_A": [[9.3474, 0.0, 0.0], [4.6737, 8.0951, 0.0], [0.0, 0.0, 28.5503]], "boundary_at_z_A": 14.28, "symbols": "Ta Ta Ta Ta Ta Ta Ta Ta Ta Ta Ta Ta Ta Ta Ta Ta Ta Ta Ta Ta Ta Ta Ta Ta Ta Ta Ta Ta Ta Ta Ta Ta Ta Ta Ta Ta Ta Ta Ta Ta Ta Ta Ta Ta Ta Ta Ta Ta Ta Ta Ta Ta Ta Ta Ta Ta Ta Ta Ta Ta Ta Ta Ta Ta Ta Ta Ta Ta Ta Ta Ta Ta Ta Ta Ta Ta Ta Ta Ta Ta Ta Ta Ta Ta Ta Ta Ta Ta Ta Ta Ta Ta Ta Ta Ta Ta Ta Ta Ta Ta Ta Ta Ta Ta Ta Ta Ta Ta Ta Ta Ta Ta Ta Ta Ta Ta Ta Ta O", "lowest_form_A": [[4.67, 2.7, 0.0], [2.17, 1.25, 0.0], [10.82, 6.25, 0.0], [4.67, 5.59, 0.0], [7.18, 1.25, 0.0], [7.87, 6.25, 0.0], [9.35, 3.69, 0.0], [0.0, 0.0, 1.42], [2.42, 4.0, 1.48], [4.67, 0.1, 1.48], [6.92, 4.0, 1.48], [2.42, 4.0, 27.08], [6.92, 4.0, 27.08], [4.67, 0.1, 27.08], [0.0, 0.0, 27.13], [6.9, 6.81, 2.46], [11.8, 6.8, 2.45], [9.36, 2.57, 2.45], [4.68, 2.7, 2.59], [9.35, 5.39, 2.67], [4.68, 5.35, 3.31], [6.98, 1.36, 3.29], [2.38, 1.36, 3.31], [0.01, -0.01, 4.26], [9.35, 8.05, 4.3], [11.66, 4.06, 4.3], [7.05, 4.07, 4.3], [9.37, 2.68, 5.23], [11.71, 6.74, 5.23], [6.99, 6.76, 5.26], [4.68, 2.69, 5.33], [9.35, 5.4, 6.07], [7.04, 1.34, 6.12], [2.36, 1.35, 6.19], [4.68, 5.37, 6.19], [2.35, 4.04, 7.14], [0.02, -0.01, 7.13], [7.03, 4.03, 7.14], [4.7, -0.01, 7.14], [7.04, 6.73, 8.11], [11.7, 6.69, 8.06], [9.4, 2.71, 8.06], [4.71, 2.68, 8.24], [9.34, 5.4, 8.95], [7.23, 1.22, 8.85], [2.32, 1.34, 9.04], [4.67, 5.41, 9.04], [2.35, 4.04, 10.0], [6.95, 3.98, 9.98], [4.7, 0.08, 9.98], [0.04, -0.03, 10.02], [11.64, 6.72, 10.95], [9.34, 2.74, 10.95], [7.04, 6.73, 10.98], [4.56, 2.76, 11.75], [9.31, 5.42, 11.7], [2.18, 1.3, 11.84], [4.64, 5.55, 11.84], [7.06, 1.32, 11.76], [11.52, 4.14, 12.84], [7.05, 4.13, 12.83], [9.29, 8.01, 12.83], [-0.05, 0.03, 12.87], [9.29, 5.42, 14.31], [11.8, 6.88, 14.28], [3.14, 1.87, 14.3], [9.28, 2.52, 14.28], [6.79, 6.87, 14.28], [6.1, 1.87, 14.27], [4.62, 4.43, 14.3], [-0.04, 0.02, 15.72], [11.55, 4.12, 15.78], [9.31, 8.02, 15.77], [7.06, 4.11, 15.77], [7.08, 1.31, 16.74], [2.19, 1.3, 16.75], [4.64, 5.54, 16.75], [9.31, 5.42, 16.9], [4.64, 2.72, 16.97], [9.31, 2.75, 17.6], [7.01, 6.74, 17.61], [11.62, 6.75, 17.6], [-0.03, 0.02, 18.57], [4.65, 0.06, 18.59], [6.95, 4.04, 18.59], [2.34, 4.04, 18.59], [4.65, 5.43, 19.53], [2.29, 1.35, 19.53], [7.01, 1.35, 19.53], [9.32, 5.41, 19.63], [4.65, 2.71, 20.35], [6.99, 6.76, 20.48], [11.66, 6.76, 20.48], [9.32, 2.71, 20.48], [2.32, 4.06, 21.42], [-0.02, 0.01, 21.42], [6.99, 4.06, 21.42], [4.65, 0.01, 21.42], [6.99, 1.36, 22.37], [2.32, 1.36, 22.37], [4.66, 5.4, 22.37], [9.33, 5.4, 22.5], [4.66, 2.7, 23.22], [6.97, 6.76, 23.32], [11.69, 6.76, 23.32], [9.33, 2.68, 23.32], [11.64, 4.07, 24.26], [7.03, 4.07, 24.26], [9.34, 8.06, 24.26], [-0.01, 0.0, 24.28], [2.36, 1.37, 25.24], [4.67, 5.36, 25.24], [6.97, 1.37, 25.24], [9.34, 5.4, 25.87], [4.67, 2.7, 25.96], [11.79, 6.81, 26.1], [9.34, 2.57, 26.1], [6.9, 6.81, 26.1], [5.76, 2.07, 10.12]], "top_of_the_easiest_route_A": [[4.67, 2.7, 0.0], [2.17, 1.25, 0.0], [10.82, 6.25, 0.0], [4.67, 5.59, 0.0], [7.18, 1.25, 0.0], [7.87, 6.25, 0.0], [9.35, 3.69, 0.0], [0.0, 0.0, 1.42], [2.42, 4.0, 1.48], [4.67, 0.1, 1.48], [6.92, 4.0, 1.48], [2.42, 4.0, 27.08], [6.92, 4.0, 27.08], [4.67, 0.1, 27.08], [0.0, 0.0, 27.13], [6.9, 6.81, 2.44], [11.79, 6.82, 2.45], [9.35, 2.58, 2.44], [4.67, 2.71, 2.59], [9.35, 5.4, 2.69], [4.68, 5.37, 3.31], [6.98, 1.38, 3.31], [2.37, 1.38, 3.3], [0.0, 0.02, 4.27], [9.34, 8.08, 4.29], [11.65, 4.08, 4.28], [7.04, 4.09, 4.3], [9.35, 2.7, 5.22], [11.7, 6.78, 5.22], [6.99, 6.78, 5.23], [4.67, 2.72, 5.32], [9.34, 5.42, 6.07], [7.01, 1.4, 6.17], [2.34, 1.37, 6.16], [4.68, 5.42, 6.19], [2.34, 4.08, 7.11], [0.01, 0.05, 7.12], [7.01, 4.09, 7.16], [4.66, 0.05, 7.1], [7.01, 6.79, 8.09], [11.69, 6.81, 7.98], [9.37, 2.77, 8.07], [4.66, 2.76, 8.19], [9.37, 5.47, 8.95], [7.04, 1.44, 9.0], [2.32, 1.39, 9.02], [4.66, 5.48, 9.06], [2.37, 4.03, 9.91], [6.98, 4.12, 10.01], [4.63, 0.13, 9.95], [0.02, 0.09, 9.98], [11.63, 6.96, 10.73], [9.37, 2.81, 10.98], [7.03, 6.76, 10.97], [4.63, 2.75, 11.58], [9.35, 5.45, 11.73], [2.22, 1.25, 11.83], [4.6, 5.56, 11.91], [7.08, 1.38, 11.77], [11.55, 3.9, 12.92], [7.08, 4.1, 12.82], [9.32, 7.99, 12.81], [-0.02, 0.08, 12.85], [9.26, 5.35, 14.36], [11.78, 6.76, 14.29], [3.2, 1.72, 14.33], [9.33, 2.44, 14.32], [6.8, 6.78, 14.24], [6.2, 1.74, 14.28], [4.7, 4.23, 14.33], [-0.02, -0.09, 15.7], [11.6, 4.0, 15.79], [9.36, 7.92, 15.78], [7.1, 4.01, 15.79], [7.13, 1.22, 16.75], [2.22, 1.21, 16.77], [4.67, 5.44, 16.74], [9.37, 5.33, 16.93], [4.68, 2.62, 17.04], [9.35, 2.66, 17.62], [7.04, 6.66, 17.6], [11.66, 6.67, 17.61], [0.0, -0.07, 18.56], [4.68, -0.03, 18.6], [6.98, 3.97, 18.6], [2.38, 3.97, 18.6], [4.68, 5.36, 19.53], [2.32, 1.28, 19.54], [7.03, 1.28, 19.54], [9.35, 5.34, 19.65], [4.67, 2.65, 20.36], [7.01, 6.7, 20.48], [11.69, 6.7, 20.48], [9.35, 2.65, 20.48], [2.34, 4.0, 21.43], [0.0, -0.04, 21.43], [7.01, 4.01, 21.43], [4.67, -0.04, 21.43], [7.01, 1.31, 22.38], [2.34, 1.31, 22.38], [4.68, 5.36, 22.38], [9.35, 5.36, 22.51], [4.67, 2.67, 23.22], [6.99, 6.73, 23.32], [11.71, 6.73, 23.32], [9.35, 2.64, 23.32], [11.65, 4.04, 24.26], [7.04, 4.04, 24.26], [9.35, 8.04, 24.26], [0.0, -0.02, 24.28], [2.37, 1.35, 25.25], [4.67, 5.34, 25.25], [6.98, 1.35, 25.25], [9.35, 5.39, 25.87], [4.67, 2.68, 25.96], [11.8, 6.8, 26.1], [9.35, 2.56, 26.1], [6.9, 6.8, 26.1], [11.85, 5.8, 12.36]]}, "run_times": ["search for forms and paths on the learned potential PET-MAD, 12 runs (118 to 129 atoms): 3 to 234 s each on 8 vCPUs (AMD EPYC, Intel Xeon).", "search for forms and paths on the learned potential PET-MAD (119 atoms): 1,487 s on 16 vCPUs (AMD EPYC).", "force constants on the learned potential PET-MAD, from which DFT's optimiser starts, 5 runs (118 to 119 atoms): 32 to 71 s each on 8 vCPUs (AMD EPYC, Intel Xeon).", "r²SCAN relaxations of forms, paths and saddles in the DFT code, 8 runs (118 to 119 atoms): 16 to 132 s each on one H100.", "r²SCAN single point, with a search for lower electronic states, in the DFT code, 13 runs (118 to 129 atoms): 57 to 100 s each on one H100.", "PBEsol stresses of the perfect crystal, for its lattice, in the DFT code (1 atoms): 38 s on 16 vCPUs (Intel Xeon).", "PBEsol single point, with a search for lower electronic states, in the DFT code, 8 runs (118 to 129 atoms): 20 to 45 s each on one H100.", "RPBE stresses of the perfect crystal, for its lattice, in the DFT code (1 atoms): 9 s on 16 vCPUs (Intel Xeon).", "RPBE single point, with a search for lower electronic states, in the DFT code, 8 runs (118 to 129 atoms): 21 to 44 s each on one H100.", "r²SCAN single point, with a search for lower electronic states, in the DFT code (118 atoms): 1,963 s on 16 vCPUs (Intel Xeon).", "r²SCAN relaxations of forms, paths and saddles in the DFT code, in which at least one calculation stopped for want of memory, 3 runs: 539 to 636 s each on 8 vCPUs (AMD EPYC 9755).", "r²SCAN relaxations of forms, paths and saddles in the DFT code, 3 runs (128 to 129 atoms): 620 to 1,232 s each on 16 vCPUs (Intel Xeon 6975P-C)."]}